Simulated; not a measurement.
{"subject": "Diffusion of C along the Σ3 (112)[1-10] symmetric tilt boundary of Ir (fcc)", "series": ["Solutes and the host's own atoms diffusing along the Σ3 (112)[1-10] symmetric tilt boundary of Ir (fcc), in which the moving element changes", "Diffusion of C along grain boundaries of Ir (fcc), in which the boundary changes", "Diffusion of C along the Σ3 (112)[1-10] symmetric tilt boundary of metals, in which the host changes"], "method": "Plane-wave PAW r²SCAN, at a cutoff of 570 eV, with no spin–orbit coupling, zero-point energy, tunnelling or entropy. The periodic cell has 128 sites and one defect, 8.6 Å from its images. Its size is fixed, as are the atoms at its second boundary, 12.8 Å away. The perfect crystal's cell has 108 sites, and meshes that are about as dense. A learned potential proposed the defect's forms and the hops between them, some of several atoms at once, within about 4.5 Å of the boundary. An optimiser of ours then relaxed on r²SCAN's forces the forms that might be lowest, and the forms and saddles of the lowest routes, aiming at 0.03 eV/Å, on 5 k-points and with a Gaussian smearing of 0.25 eV. Those runs had no spin. Hops in which atoms pass from site to site in a ring round the cell were left out. Each relaxed hop was traced from end to end, in steps that move no atom by more than about 1 Å, so a short one may have no points but its ends and its top. No frequencies were calculated. Each energy is a single point on 31 k-points, with a search for lower electronic states, extrapolated from a smearing of 0.15 eV. There the program solves a few k-points and interpolates to the rest, and the search's trials take a coarser mesh. The other methods are such single points on r²SCAN's deciding structures, on 31 k-points, scaled to their own volume of Ir: PBEsol (390 eV, lengths × 0.9959) and RPBE (390 eV, lengths × 1.011). Lengths, charges and moments are r²SCAN's. A route is a chain of hops that carries C on without end, at least partly along the named direction, and its migration barrier is its highest point over that defect's lowest form. Each activation energy counts from the lowest state in its own cell, so where the boundary binds the mover it can have a higher one than the crystal and still carry more. An activation energy adds the cost of forming that defect from the lowest state of C in the same cell, with the host's atoms taken from or given to the perfect crystal. C was made to travel only as an interstitial.", "known_errors": "In random cases without a gap, a second search, twice as hard and on another potential, changed the easiest direction's value by 0.03 eV on average (2% of the mean value), and by over 0.1 eV in 4 of 32, and the other direction's by 0.02 eV on average (1% of the mean value), and by over 0.1 eV in 3 of 32. In tests, mostly of metals' grain boundaries, a new search in a cell of about twice the area changed the easiest direction's value by 0.15 eV on average (8% of the mean value), and by over 0.1 eV in 7 of 12, and the other direction's by 0.13 eV on average (6% of the mean value), and by over 0.1 eV in 3 of 11. One ordered boundary or interface at 0 K isn't a real one, which is more disordered and has many routes.", "lab_check": "This sort missed its lab check, of activation energies in metals. Differences between guests in one metal were off by 0.41 eV, or 148% of their measured size. Differences between metals' self-diffusion were off by 0.50 eV, or 54% of their measured size. Most guests' measurements are of the triple product, which includes segregation, and were compared with the route's top over the guest in the perfect crystal. The median of three of our higher-energy boundaries stood for a polycrystal. Each was taken in its easiest direction, though a real polycrystal needs the harder ones too.", "clean_boundary": {"method": "r²SCAN", "crystal": "fcc", "sigma": 3, "disorientation_deg": 60.0, "energy_J_m2": 0.97, "excess_volume_A": 0.23, "work_of_separation_J_m2": 4.98, "roomiest_hole_radius_A": 2.07, "roomiest_hole_radius_in_the_bulk_A": 1.92, "repeat_in_coincidence_cells": 1, "found_by": "A search of 2,336 trials on interatomic potentials, ranked by the learned PET-MAD, varied the grains' slide, the boundary's number of atoms and its repeat, at the crystal's composition. r²SCAN relaxed the lowest candidates, and this is the lowest of those that ended soundly, or the simplest that ties with it."}, "in_the_perfect_crystal": [{"defect": "C on a site", "searched": {"PET-MAD": {"starts": 5, "forms": 1}, "r²SCAN": {"forms": 1}}, "forms": [{"form": "A", "C": {"neighbours_A": {"Ir": [1.99, 1.99, 1.99, 1.99, 2.05]}, "next_atom_beyond_those_A": 3.32, "Voronoi_volume_A3": 11.3, "from_the_nearest_Ir_site_A": 1.87, "Bader_charge_e": -0.59}, "over_the_lowest_form_eV": {"r²SCAN": 0.0}}], "lowest_form_over_the_lowest_state_of_C_here_eV": {"r²SCAN": 0.56, "PBEsol": 0.84, "RPBE": 0.58}}, {"defect": "C as an interstitial", "searched": {"PET-MAD": {"starts": 23, "forms": 2, "paths": 8}, "r²SCAN": {"forms": 2, "paths": 1}}, "forms": [{"form": "A", "C": {"neighbours_A": {"Ir": [2.03, 2.03, 2.03, 2.03, 2.03, 2.03]}, "next_atom_beyond_those_A": 3.37, "Voronoi_volume_A3": 8.4, "Bader_charge_e": -0.67}, "over_the_lowest_form_eV": {"r²SCAN": 0.0}}, {"form": "B", "C": {"neighbours_A": {"Ir": [1.9, 1.9, 1.9, 1.9]}, "next_atom_beyond_those_A": 3.2, "Voronoi_volume_A3": 10.2, "Bader_charge_e": -0.52}, "over_the_lowest_form_eV": {"r²SCAN": 0.63}}], "lowest_form_over_the_lowest_state_of_C_here_eV": {"r²SCAN": 0.0, "PBEsol": 0.0, "RPBE": 0.0}, "main_hops": [{"hop": 1, "between_forms": ["A", "B"], "atoms_that_move_A": [["C", 1.66]], "C_at_the_top": {"neighbours_A": {"Ir": [1.85, 1.85, 1.85]}, "next_atom_beyond_those_A": 2.44, "Voronoi_volume_A3": 9.5, "Bader_charge_e": -0.49}, "top_over_its_two_ends_eV": {"r²SCAN": [1.55, 0.92]}, "top_over_the_lowest_form_eV": {"r²SCAN": 1.55}}], "lowest_route_in_any_direction": {"hops_in_a_repeat": 2, "repeat_A": 2.72, "highest_hop": 1, "migration_barrier_eV": {"r²SCAN": 1.55, "PBEsol": 1.73, "RPBE": 1.49}}}], "at_the_boundary": [{"defect": "C on a site", "searched": {"PET-MAD": {"starts": 22, "forms": 9}, "r²SCAN": {"forms": 2}}, "forms": [{"form": "A", "C": {"height_A": 0.14, "neighbours_A": {"Ir": [1.93, 1.98, 1.98, 2.08]}, "next_atom_beyond_those_A": 3.16, "Voronoi_volume_A3": 13.3, "from_the_nearest_Ir_site_A": 1.5, "Bader_charge_e": -0.47}, "over_the_lowest_form_eV": {"r²SCAN": 0.0}}], "lowest_form_over_the_lowest_state_of_C_here_eV": {"r²SCAN": 0.69, "PBEsol": 1.06, "RPBE": 0.69}}, {"defect": "C as an interstitial", "searched": {"PET-MAD": {"starts": 69, "forms": 20, "paths": 300}, "r²SCAN": {"forms": 9, "paths": 13, "further_tops_looked_at": 11}}, "forms": [{"form": "A", "C": {"height_A": 0.37, "neighbours_A": {"Ir": [2.03, 2.08, 2.08, 2.08, 2.08]}, "next_atom_beyond_those_A": 2.59, "Voronoi_volume_A3": 9.5, "Bader_charge_e": -0.57}, "over_the_lowest_form_eV": {"r²SCAN": 0.0}}, {"form": "B", "C": {"height_A": 0.18, "neighbours_A": {"Ir": [1.94, 2.0, 2.01, 2.1, 2.11]}, "next_atom_beyond_those_A": 3.23, "Voronoi_volume_A3": 10.6, "Bader_charge_e": -0.57}, "over_the_lowest_form_eV": {"r²SCAN": 0.1}}, {"form": "C", "C": {"height_A": 0.67, "neighbours_A": {"Ir": [2.03, 2.04, 2.04, 2.09, 2.09]}, "next_atom_beyond_those_A": 2.69, "Voronoi_volume_A3": 9.6, "Bader_charge_e": -0.56}, "over_the_lowest_form_eV": {"r²SCAN": 0.13}}, {"form": "D", "C": {"height_A": 1.29, "neighbours_A": {"Ir": [1.99, 1.99, 2.01, 2.01, 2.01]}, "next_atom_beyond_those_A": 2.72, "Voronoi_volume_A3": 9.5, "Bader_charge_e": -0.59}, "over_the_lowest_form_eV": {"r²SCAN": 0.15}}, {"form": "E", "C": {"height_A": 0.83, "neighbours_A": {"Ir": [1.85, 1.86, 1.86, 2.18]}, "next_atom_beyond_those_A": 2.94, "Voronoi_volume_A3": 11.0, "Bader_charge_e": -0.46}, "over_the_lowest_form_eV": {"r²SCAN": 1.6}}, {"form": "F", "C": {"height_A": 1.38, "neighbours_A": {"Ir": [1.85, 1.88, 1.88, 1.98]}, "next_atom_beyond_those_A": 2.93, "Voronoi_volume_A3": 10.1, "Bader_charge_e": -0.5}, "over_the_lowest_form_eV": {"r²SCAN": 1.68}}], "lowest_form_over_the_lowest_state_of_C_here_eV": {"r²SCAN": 0.0, "PBEsol": 0.0, "RPBE": 0.0}, "main_hops": [{"hop": 1, "between_forms": ["D", "A"], "atoms_that_move_A": [["C", 1.43]], "C_at_the_top": {"height_A": 0.98, "neighbours_A": {"Ir": [2.0, 2.0, 2.03, 2.03, 2.27, 2.33]}, "next_atom_beyond_those_A": 3.03, "Voronoi_volume_A3": 9.6, "Bader_charge_e": -0.59}, "top_over_its_two_ends_eV": {"r²SCAN": [0.1, 0.25]}, "top_over_the_lowest_form_eV": {"r²SCAN": 0.25}}, {"hop": 2, "between_forms": ["C", "B"], "atoms_that_move_A": [["C", 1.46]], "C_at_the_top": {"height_A": 0.4, "neighbours_A": {"Ir": [1.95, 1.99, 2.0, 2.06]}, "next_atom_beyond_those_A": 2.57, "Voronoi_volume_A3": 10.2, "Bader_charge_e": -0.53}, "top_over_its_two_ends_eV": {"r²SCAN": [0.3, 0.33]}, "top_over_the_lowest_form_eV": {"r²SCAN": 0.43}}, {"hop": 3, "between_forms": ["A", "E"], "atoms_that_move_A": [["C", 1.28]], "C_at_the_top": {"height_A": 0.62, "neighbours_A": {"Ir": [1.86, 1.86, 1.86]}, "next_atom_beyond_those_A": 2.38, "Voronoi_volume_A3": 10.9, "Bader_charge_e": -0.43}, "top_over_its_two_ends_eV": {"r²SCAN": [1.62, 0.02]}, "top_over_the_lowest_form_eV": {"r²SCAN": 1.62}}, {"hop": 4, "between_forms": ["F", "D"], "atoms_that_move_A": [["C", 1.39]], "C_at_the_top": {"height_A": 1.28, "neighbours_A": {"Ir": [1.86, 1.86, 1.86, 2.22]}, "next_atom_beyond_those_A": 2.66, "Voronoi_volume_A3": 10.1, "Bader_charge_e": -0.49}, "top_over_its_two_ends_eV": {"r²SCAN": [0.1, 1.63]}, "top_over_the_lowest_form_eV": {"r²SCAN": 1.78}}, {"hop": 5, "between_forms": ["E", "F"], "atoms_that_move_A": [["C", 0.68]], "C_at_the_top": {"height_A": 1.25, "neighbours_A": {"Ir": [1.88, 1.88, 1.9, 1.93]}, "next_atom_beyond_those_A": 3.15, "Voronoi_volume_A3": 10.6, "Bader_charge_e": -0.51}, "top_over_its_two_ends_eV": {"r²SCAN": [0.29, 0.21]}, "top_over_the_lowest_form_eV": {"r²SCAN": 1.89}}], "lowest_route_along_[1-10]": {"hops_in_a_repeat": 2, "repeat_A": {"[1-10]": 2.72, "[11-1]": 0.0}, "highest_hop": 2, "migration_barrier_eV": {"r²SCAN": 0.43, "PBEsol": 0.49, "RPBE": 0.41}}, "lowest_route_along_[11-1]": {"hops_in_a_repeat": 8, "repeat_A": {"[1-10]": 0.0, "[11-1]": 6.66}, "highest_hop": 5, "migration_barrier_eV": {"r²SCAN": 1.89, "PBEsol": 2.23, "RPBE": 1.76}}}], "result": {"in the perfect crystal": {"carried_in_r²SCAN_by": "C as an interstitial", "activation_energy_eV": {"r²SCAN": 1.55, "PBEsol": 1.73, "RPBE": 1.49}}, "along [1-10]": {"carried_in_r²SCAN_by": "C as an interstitial", "activation_energy_eV": {"r²SCAN": 0.43, "PBEsol": 0.49, "RPBE": 0.41}}, "along [11-1]": {"carried_in_r²SCAN_by": "C as an interstitial", "activation_energy_eV": {"r²SCAN": 1.89, "PBEsol": 2.23, "RPBE": 1.76}}, "segregation_energy_eV_negative_if_bound": {"r²SCAN": -1.06, "PBEsol": -1.11, "RPBE": -0.92}, "easiest_top_over_the_lowest_state_in_the_perfect_crystal_eV": {"r²SCAN": -0.63, "PBEsol": -0.62, "RPBE": -0.51}, "easiest_direction_less_the_perfect_crystal_eV": {"r²SCAN": -1.12, "PBEsol": -1.24, "RPBE": -1.08}, "agreement": "The methods agree on the sign. In r²SCAN, PBEsol and RPBE the activation energy is lower along the boundary. They span 0.16 eV, or 13% of the largest.", "with_the_segregation_energy_counted": {"about": "That difference plus the segregation energy is the change in the activation energy of the flux of C, while it's dilute and in equilibrium with the perfect crystal. A strongly bound one soon fills its sites, and then gains less.", "easiest_direction_less_the_perfect_crystal_eV": {"r²SCAN": -2.18, "PBEsol": -2.36, "RPBE": -2.0}, "agreement": "The methods agree on the sign. In r²SCAN, PBEsol and RPBE that flux has a lower activation energy along the boundary. They span 0.36 eV, or 15% of the largest."}, "log10_rates": {"about": "The common logarithm of (kT/h) exp(−E/kT), per second, with that activation energy as E. The prefactor is assumed, and entropies and correlation are left out, so it may be off by a few powers of ten.", "at_100_C": {"easiest direction": {"r²SCAN": 7.1, "PBEsol": 6.3, "RPBE": 7.4, "spread": 1.1}, "perfect crystal": {"r²SCAN": -8.0, "PBEsol": -10.5, "RPBE": -7.2, "spread": 3.3}}, "at_400_C": {"easiest direction": {"r²SCAN": 9.9, "PBEsol": 9.5, "RPBE": 10.1, "spread": 0.6}, "perfect crystal": {"r²SCAN": 1.5, "PBEsol": 0.2, "RPBE": 2.0, "spread": 1.8}}}}, "structures": {"of": "C as an interstitial, at the boundary, relaxed in r²SCAN", "cell_A": [[5.4376, 6.6597, 0.0], [-5.4376, 6.6597, 0.0], [0.0, 0.0, 25.5687]], "boundary_at_z_A": 12.78, "symbols": "Ir Ir Ir Ir Ir Ir Ir Ir Ir Ir Ir Ir Ir Ir Ir Ir Ir Ir Ir Ir Ir Ir Ir Ir Ir Ir Ir Ir Ir Ir Ir Ir Ir Ir Ir Ir Ir Ir Ir Ir Ir Ir Ir Ir Ir Ir Ir Ir Ir Ir Ir Ir Ir Ir Ir Ir Ir Ir Ir Ir Ir Ir Ir Ir Ir Ir Ir Ir Ir Ir Ir Ir Ir Ir Ir Ir Ir Ir Ir Ir Ir Ir Ir Ir Ir Ir Ir Ir Ir Ir Ir Ir Ir Ir Ir Ir Ir Ir Ir Ir Ir Ir Ir Ir Ir Ir Ir Ir Ir Ir Ir Ir Ir Ir Ir Ir Ir Ir Ir Ir Ir Ir Ir Ir Ir Ir Ir Ir C", "lowest_form_A": [[-0.68, 8.27, 0.54], [-2.04, 12.76, 1.37], [-2.04, 9.43, 24.2], [-0.68, 11.6, 25.03], [2.04, 1.61, 0.54], [0.68, 6.1, 1.37], [0.68, 2.77, 24.2], [2.04, 4.94, 25.03], [2.04, 8.27, 0.54], [0.68, 12.76, 1.37], [0.68, 9.43, 24.2], [2.04, 11.6, 25.03], [4.76, 8.27, 0.54], [3.4, 12.76, 1.37], [3.4, 9.43, 24.2], [4.76, 11.6, 25.03], [-0.68, 10.52, 2.01], [-2.04, 8.32, 2.84], [-0.68, 12.75, 3.69], [-2.04, 10.53, 4.39], [-0.68, 8.32, 5.21], [-2.04, 12.77, 6.03], [-0.68, 10.53, 6.74], [-2.04, 8.32, 7.56], [-0.68, 12.76, 8.37], [-2.04, 10.54, 9.09], [-0.68, 8.32, 9.92], [-2.04, 12.78, 10.76], [-0.66, 10.55, 11.4], [-2.0, 8.32, 12.22], [-2.0, 11.8, 13.32], [-0.67, 7.23, 14.18], [-2.04, 9.49, 14.73], [-0.68, 11.67, 15.65], [-2.04, 7.24, 16.5], [-0.69, 9.46, 17.2], [-2.04, 11.67, 18.01], [-0.68, 7.22, 18.83], [-2.04, 9.45, 19.54], [-0.68, 11.66, 20.36], [-2.04, 7.21, 21.18], [-0.68, 9.43, 21.87], [-2.04, 11.66, 22.73], [-0.68, 7.19, 23.56], [2.04, 3.86, 2.01], [0.68, 1.66, 2.84], [2.04, 6.09, 3.69], [0.68, 3.87, 4.39], [2.04, 1.66, 5.21], [0.68, 6.11, 6.03], [2.04, 3.87, 6.74], [0.67, 1.66, 7.56], [2.04, 6.1, 8.38], [0.68, 3.88, 9.09], [2.03, 1.64, 9.88], [0.67, 6.12, 10.76], [2.04, 3.94, 11.43], [0.63, 1.66, 12.22], [0.64, 5.14, 13.32], [2.04, 0.5, 14.2], [0.67, 2.83, 14.73], [2.04, 5.05, 15.64], [0.68, 0.58, 16.5], [2.04, 2.8, 17.2], [0.68, 5.01, 18.01], [2.04, 0.56, 18.83], [0.68, 2.79, 19.54], [2.04, 5.0, 20.36], [0.68, 0.55, 21.18], [2.04, 2.77, 21.88], [0.68, 5.0, 22.73], [2.04, 0.53, 23.56], [2.04, 10.52, 2.01], [0.68, 8.32, 2.84], [2.04, 12.75, 3.69], [0.68, 10.53, 4.39], [2.04, 8.32, 5.2], [0.68, 12.76, 6.02], [2.04, 10.53, 6.74], [0.68, 8.31, 7.56], [2.04, 12.75, 8.37], [0.68, 10.54, 9.07], [2.03, 8.32, 9.93], [0.68, 12.77, 10.75], [2.04, 10.54, 11.41], [0.68, 8.37, 12.24], [0.68, 11.71, 13.33], [2.04, 7.27, 14.18], [0.66, 9.47, 14.81], [2.04, 11.64, 15.65], [0.68, 7.24, 16.5], [2.04, 9.45, 17.2], [0.68, 11.66, 18.01], [2.04, 7.22, 18.84], [0.68, 9.45, 19.55], [2.04, 11.67, 20.36], [0.68, 7.21, 21.18], [2.04, 9.43, 21.87], [0.68, 11.66, 22.73], [2.04, 7.19, 23.57], [4.76, 10.52, 2.01], [3.4, 8.32, 2.84], [4.76, 12.75, 3.69], [3.4, 10.53, 4.39], [4.76, 8.32, 5.21], [3.4, 12.76, 6.02], [4.76, 10.53, 6.74], [3.4, 8.31, 7.56], [4.76, 12.76, 8.37], [3.4, 10.54, 9.07], [4.75, 8.32, 9.92], [3.39, 12.77, 10.75], [4.74, 10.55, 11.4], [3.39, 8.37, 12.24], [3.39, 11.71, 13.33], [4.74, 7.22, 14.18], [3.41, 9.47, 14.81], [4.75, 11.67, 15.65], [3.4, 7.24, 16.5], [4.76, 9.46, 17.2], [3.4, 11.66, 18.01], [4.76, 7.22, 18.83], [3.39, 9.45, 19.55], [4.76, 11.66, 20.36], [3.4, 7.21, 21.18], [4.76, 9.43, 21.87], [3.4, 11.66, 22.73], [4.76, 7.19, 23.56], [-3.4, 9.53, 13.16]], "top_of_the_easiest_route_A": [[-0.68, 8.27, 0.54], [-2.04, 12.76, 1.37], [-2.04, 9.43, 24.2], [-0.68, 11.6, 25.03], [2.04, 1.61, 0.54], [0.68, 6.1, 1.37], [0.68, 2.77, 24.2], [2.04, 4.94, 25.03], [2.04, 8.27, 0.54], [0.68, 12.76, 1.37], [0.68, 9.43, 24.2], [2.04, 11.6, 25.03], [4.76, 8.27, 0.54], [3.4, 12.76, 1.37], [3.4, 9.43, 24.2], [4.76, 11.6, 25.03], [-0.68, 10.52, 2.0], [-2.04, 8.33, 2.84], [-0.67, 12.76, 3.69], [-2.04, 10.55, 4.38], [-0.68, 8.34, 5.2], [-2.02, 12.78, 6.01], [-0.68, 10.55, 6.73], [-2.04, 8.34, 7.56], [-0.68, 12.79, 8.37], [-2.03, 10.58, 9.06], [-0.69, 8.39, 9.91], [-2.05, 12.82, 10.76], [-0.68, 10.61, 11.38], [-2.09, 8.46, 12.24], [-2.04, 11.7, 13.33], [-0.72, 7.25, 14.17], [-2.06, 9.44, 14.82], [-0.69, 11.65, 15.64], [-2.06, 7.2, 16.5], [-0.69, 9.43, 17.2], [-2.05, 11.64, 18.01], [-0.69, 7.2, 18.83], [-2.05, 9.44, 19.55], [-0.69, 11.65, 20.37], [-2.04, 7.2, 21.18], [-0.68, 9.42, 21.88], [-2.04, 11.65, 22.73], [-0.68, 7.19, 23.56], [2.04, 3.86, 2.0], [0.68, 1.67, 2.84], [2.04, 6.1, 3.69], [0.68, 3.88, 4.38], [2.04, 1.68, 5.21], [0.68, 6.13, 6.02], [2.04, 3.89, 6.73], [0.68, 1.68, 7.56], [2.04, 6.14, 8.35], [0.68, 3.91, 9.06], [2.03, 1.68, 9.93], [0.68, 6.08, 10.68], [2.06, 3.89, 11.39], [0.67, 1.74, 12.24], [0.71, 5.01, 13.33], [2.02, 0.55, 14.16], [0.66, 2.76, 14.83], [2.03, 4.98, 15.65], [0.67, 0.55, 16.5], [2.03, 2.77, 17.2], [0.68, 4.98, 18.02], [2.02, 0.54, 18.84], [0.67, 2.78, 19.55], [2.03, 4.99, 20.36], [0.68, 0.54, 21.18], [2.04, 2.76, 21.88], [0.68, 4.99, 22.73], [2.04, 0.53, 23.57], [2.04, 10.52, 2.0], [0.68, 8.33, 2.84], [2.04, 12.76, 3.69], [0.68, 10.54, 4.38], [2.04, 8.34, 5.2], [0.68, 12.78, 6.03], [2.04, 10.55, 6.73], [0.68, 8.35, 7.56], [2.05, 12.79, 8.38], [0.68, 10.58, 9.06], [2.05, 8.36, 9.91], [0.69, 12.81, 10.76], [2.04, 10.59, 11.37], [0.69, 8.54, 12.34], [0.68, 11.7, 13.33], [2.07, 7.22, 14.19], [0.68, 9.46, 14.85], [2.03, 11.64, 15.65], [0.67, 7.21, 16.5], [2.03, 9.43, 17.2], [0.67, 11.65, 18.02], [2.03, 7.2, 18.83], [0.67, 9.44, 19.55], [2.03, 11.65, 20.36], [0.67, 7.2, 21.18], [2.03, 9.42, 21.88], [0.68, 11.65, 22.74], [2.04, 7.19, 23.56], [4.76, 10.52, 2.0], [3.4, 8.33, 2.84], [4.76, 12.76, 3.69], [3.4, 10.55, 4.38], [4.76, 8.34, 5.21], [3.4, 12.78, 6.02], [4.76, 10.55, 6.73], [3.4, 8.34, 7.56], [4.76, 12.8, 8.36], [3.4, 10.58, 9.06], [4.76, 8.33, 9.93], [3.41, 12.84, 10.83], [4.73, 10.53, 11.4], [3.39, 8.4, 12.24], [3.37, 11.66, 13.35], [4.75, 7.21, 14.15], [3.4, 9.44, 14.81], [4.74, 11.62, 15.68], [3.39, 7.21, 16.5], [4.75, 9.42, 17.2], [3.39, 11.64, 18.01], [4.75, 7.2, 18.83], [3.39, 9.43, 19.55], [4.75, 11.65, 20.36], [3.39, 7.2, 21.18], [4.75, 9.42, 21.88], [3.4, 11.65, 22.73], [4.75, 7.19, 23.56], [-0.04, 6.67, 12.39]]}, "run_times": ["search for forms and paths on the learned potential PET-MAD, 26 runs (108 to 129 atoms): 1 to 1,994 s each on 8 vCPUs (AMD EPYC, AMD EPYC 9755, Intel Xeon).", "search for forms and paths on the learned potential PET-MAD, 3 runs (128 to 129 atoms): 26 to 1,517 s each on 16 vCPUs (AMD EPYC, AMD EPYC 9755).", "r²SCAN relaxations of forms, paths and saddles in the DFT code, 29 runs (128 to 129 atoms): 154 to 3,300 s each on 16 vCPUs (AMD EPYC, Intel Xeon).", "force constants on the learned potential PET-MAD, from which DFT's optimiser starts, 4 runs (128 to 129 atoms): 34 to 51 s each on 8 vCPUs (AMD EPYC, AMD EPYC 9755, Intel Xeon).", "r²SCAN relaxations of forms, paths and saddles in the DFT code, 12 runs (128 to 129 atoms): 12 to 75 s each on one H100.", "r²SCAN single point, with a search for lower electronic states, in the DFT code, 12 runs (128 to 129 atoms): 51 to 58 s each on one H100.", "PBEsol stresses of the perfect crystal, for its lattice, in the DFT code (1 atoms): 5 s on 16 vCPUs (AMD EPYC).", "PBEsol single point, with a search for lower electronic states, in the DFT code, 8 runs (108 to 129 atoms): 20 to 26 s each on one H100.", "RPBE stresses of the perfect crystal, for its lattice, in the DFT code (1 atoms): 5 s on 16 vCPUs (AMD EPYC).", "RPBE single point, with a search for lower electronic states, in the DFT code, 8 runs (108 to 129 atoms): 21 to 28 s each on one H100.", "r²SCAN single point, with a search for lower electronic states, in the DFT code, 2 runs (108 to 128 atoms): 49 to 52 s each on one H200.", "r²SCAN relaxations of forms, paths and saddles in the DFT code, 4 runs (108 to 109 atoms): 224 to 365 s each on 8 vCPUs (AMD EPYC).", "r²SCAN single point, with a search for lower electronic states, in the DFT code, 4 runs (108 to 109 atoms): 472 to 705 s each on 16 vCPUs (AMD EPYC 9755, Intel Xeon 6975P-C).", "PBEsol single point, with a search for lower electronic states, in the DFT code (108 atoms): 110 s on 16 vCPUs (AMD EPYC).", "RPBE single point, with a search for lower electronic states, in the DFT code (108 atoms): 113 s on 16 vCPUs (AMD EPYC)."]}